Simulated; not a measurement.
{"formula": "CrZr3S8", "space_group": "R-3m", "property": "altermagnetism and spin splitting", "method": {"name": "r²SCAN+rVV10", "program": "dft", "known_error": "Its classing of a given order agreed with a second analysis for all 137 antiferromagnets in our tests, so it is as sure as the calculated order and structure."}, "notes": ["In the calculated order, spins are opposed in all of the Cr–Cr pairs at 7.19 Å and in none at 7.21 Å. The real crystal's pattern can be another.", "The remaining notes are on the crystal's structure and ground state.", "Without a U, r²SCAN+rVV10 can turn an insulating sulfide or selenide with moments into a metal, as r²SCAN did GaV₄S₈ in our tests, though most such metals had no gap in HSE06 either.", "r²SCAN+rVV10 can give a metal moments that are too large, or that the real one lacks, and can choose the wrong order."], "caution": "The crystal's structure or ground state is in some doubt; see the notes after the results.", "values": {"is_altermagnet": false, "largest_spin_moment_within_a_sphere_μB": 2.61}, "structure": {"cell": {"a": 7.206, "c": 17.579}, "sites": [["Cr", "3a", 0, 0, 0], ["Zr", "9e", 0.5, 0, 0], ["S", "6c", 0, 0, 0.2494], ["S", "18h", 0.1591, 0.8409, 0.0802]], "relaxed_in": "r²SCAN+rVV10", "starting_structure": "a guess, made by putting other elements into a known structure and scaling its cell"}, "ground_state": {"method": "r²SCAN+rVV10", "program": "dft", "energy_above_hull_meV_per_atom": 114, "magnetic_order": "antiferromagnetic", "kind_of_order_is_decided_in_this_method": false}, "notes_on_the_results": {"notes": ["It isn't an altermagnet, since a translation takes one spin's atoms to the other's, which makes the two spins' bands the same at every k-point. None of the orders that were searched is one.", "The remaining notes are on the crystal's structure and ground state.", "The crystal's relaxation moved far from the starting structure.", "The crystal's relaxation began in space group C2/m with 12 atoms in the primitive cell, and ended within 0.03 Å of the higher symmetry of space group R-3m.", "The magnetic order is undecided, since the lowest states are too close to rank with confidence.", "The ground state's Fermi level lies about 0.3 eV below a gap of about 1.1 eV, with 2 holes between them for every 24 atoms."]}}